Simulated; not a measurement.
{"property": "energy of slip along a plane", "host": "Ge", "host_structure": "diamond-cubic", "slip": "slip by 1/6[1 1 -2] on (1 1 1), in the glide set", "condition": "−2% of biaxial strain", "series": ["The slip by 1/6[1 1 -2] on (1 1 1), in the glide set in diamond-cubic Ge, by biaxial strain"], "definition": "It's the generalised stacking-fault energy: the excess over the perfect crystal, for each unit of area, as the crystal above a plane slips on that below. Its highest value is the unstable fault energy, and isn't a dislocation's Peierls barrier. On the straight path the atoms and the cell relax only along the normal. No atom relaxes along the vector, and the plane keeps its smallest cell, so a lower route may exist. The strain lies in the fault's plane, and the crystal is free along the normal.", "method": "r²SCAN, with plane waves and PAW, in a leaning periodic cell of 14 atoms with no vacuum, and one slip plane in its 23 Å. The learned potential PET-MAD mapped 99 shifts, up to 0.8 Å to either side of the straight path, in the unstrained neutral crystal. It found no route over 4% lower, and r²SCAN's top fell by under 2% when it was shaken and freed sideways. The plane waves faded out smoothly about a cutoff of 360 eV, with Gaussian smearing of 0.05 eV, and energies are taken to zero width. It was relaxed on 7×7×2 (generalised) k-points, and its energy is on 12×12×3 (generalised). The DFT code's search for lower electronic states ran on each final structure, and included magnetic ones. HSE06, PBEsol and LDA repeated the highest points and the end as single points on r²SCAN's structures, at 300, 300 and 300 eV. The structures were scaled by 1.000 for PBEsol and 0.991 for LDA, which brings the pure host to that functional's own volume. HSE06 took the coarser mesh, and its energies add r²SCAN's change from that to the finer one. There is no spin–orbit coupling, and no vibration or temperature. Neighbours are listed out to 3.00 Å, or to 1.22 times the nearest one's distance if that is more.", "known_errors": "The energy of slip hasn't been checked against measurements. Cells half as long again moved six curves' tops by 0.3% on average. A search on a wider grid, with about four times the points, found no lower unbroken path for any of 20 curves drawn at random. The effect of strain or of carriers hasn't been checked against measurements.", "geometry_r2SCAN": {"vector_in_the_printed_cells_ang": [1.967, 1.136, 0.0], "its_length_ang": 2.271, "gap_between_the_atomic_planes_ang": 0.848}, "straight_path": {"highest_energy_mJ_per_m2": {"r2SCAN": 1750, "HSE06": 1815, "PBEsol": 1550, "LDA": 1612}, "agreement": "The methods agree on the sign. They span 265, or 16% of their mean size.", "its_share_of_the_vector": 0.5, "steepest_slope_r2SCAN_GPa": 25.19, "curve_r2SCAN": {"share_of_the_vector": [0.1, 0.2, 0.3, 0.4, 0.5, 0.6, 0.7, 0.8, 0.9, 1.0], "energy_mJ_per_m2": [288, 839, 1331, 1633, 1750, 1650, 1357, 880, 344, 58.9], "restoring_stress_GPa": [21.62, 23.68, 17.14, 9.24, 0.54, -8.81, -16.33, -23.44, -21.46, 0.0], "expansion_along_the_normal_ang": [0.06, 0.16, 0.3, 0.37, 0.38, 0.35, 0.29, 0.17, 0.08, 0.02], "gap_on_the_mesh_eV": [0.0, 0.0, 0.0, 0.0, 0.0, 0.0, 0.0, 0.0, 0.0, 0.43], "shortest_distance_across_the_plane_ang": ["Ge–Ge 2.35", "Ge–Ge 2.32", "Ge–Ge 2.32", "Ge–Ge 2.33", "Ge–Ge 2.33", "Ge–Ge 2.32", "Ge–Ge 2.32", "Ge–Ge 2.32", "Ge–Ge 2.35", "Ge–Ge 2.43"]}, "at_the_highest_point_r2SCAN": {"on_the_coarser_mesh_mJ_per_m2": 1728, "nearest_inequivalent_atoms": [{"element": "Ge", "height_ang": -3.9, "neighbours_ang": "3 Ge at 2.425, 1 Ge at 2.459", "bader_charge_e": 0.01}, {"element": "Ge", "height_ang": -3.05, "neighbours_ang": "3 Ge at 2.425, 1 Ge at 2.432", "bader_charge_e": 0.03}, {"element": "Ge", "height_ang": -0.62, "neighbours_ang": "2 Ge at 2.326, 1 Ge at 2.432", "bader_charge_e": -0.04}], "cell_ang": [[3.934, 0.0, 0.0], [1.967, 3.407, 0.0], [-0.983, 1.703, 23.485]], "atoms_ang": ["Ge 1.967 1.136 0.286", "Ge 1.967 1.136 2.743", "Ge 3.934 2.271 3.592", "Ge 3.934 2.271 6.051", "Ge 1.967 3.407 6.901", "Ge 1.967 3.407 9.333", "Ge 2.950 1.703 10.575", "Ge 2.950 1.703 13.008", "Ge 0.983 2.839 13.857", "Ge 0.983 2.839 16.317", "Ge 2.950 3.974 17.166", "Ge 2.950 3.974 19.623", "Ge 2.950 1.703 20.470", "Ge 2.950 1.703 22.924"]}}, "energy_at_the_straight_path's_end_mJ_per_m2": {"r2SCAN": 58.9, "HSE06": 52.1, "PBEsol": 53.0, "LDA": 53.5}, "perfect_crystal_r2SCAN": {"space_group": "Fd-3m (227)", "unstrained_cell_to_which_the_indices_refer": {"a_ang": 5.677, "b_ang": 5.677, "c_ang": 5.677, "alpha": 90.0, "beta": 90.0, "gamma": 90.0}, "bulk_modulus_at_fixed_shape_and_sites_GPa": 72, "unstrained_gap_eV": 0.36, "stress_xx_yy_zz_GPa_tension_positive": [-3.9, -3.9, 0.0], "atoms": [{"element": "Ge", "neighbours_ang": "3 Ge at 2.424, 1 Ge at 2.453", "bader_charge_e": 0.0}]}, "run_times": ["r²SCAN relaxation of the perfect crystal, in the DFT code (2 atoms): 8 s on 8 vCPUs (AMD EPYC).", "a search of paths of slip on the learned potential PET-MAD (8 atoms): 23 s on 16 vCPUs (AMD EPYC).", "r²SCAN single points of the perfect crystal, in the DFT code (14 atoms): 75 s on 8 vCPUs (AMD EPYC 9755).", "r²SCAN relaxations and single points along a slip, in the DFT code, 2 runs (14 atoms): 149 to 680 s each on 16 vCPUs (AMD EPYC 9755).", "HSE06 single points on r²SCAN's structures, in the DFT code (14 atoms): 462 s on 16 vCPUs (AMD EPYC 9755).", "PBEsol search for the perfect crystal's volume, in the DFT code (2 atoms): 3 s on 8 vCPUs (AMD EPYC).", "PBEsol single points on r²SCAN's structures, in the DFT code (14 atoms): 68 s on 16 vCPUs (AMD EPYC 9755).", "LDA search for the perfect crystal's volume, in the DFT code (2 atoms): 4 s on 8 vCPUs (AMD EPYC).", "LDA single points on r²SCAN's structures, in the DFT code (14 atoms): 66 s on 16 vCPUs (AMD EPYC 9755)."]}